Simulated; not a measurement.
{"material": "I4/mcm Zr₂Si(101) on Cmc2₁ Ge₂ON₂(110)", "family": "metals on semiconductors and insulators", "design": {"substrate": "Ge2ON2", "film": "Zr2Si", "fit": 1}, "method": "One abrupt interface between two stoichiometric slabs in vacuum, at 0 K, with the film strained to the substrate. Indices are on the axes of each space group's standard setting. Each crystal was relaxed beforehand in r²SCAN+rVV10 in VASP. The learned potential PET-MAD ranked its faces and endings, and with D3 chose the arrangement, and but for magnetic metals and some other magnets set the film's thinning and inner displacements and each slab's far face, which DFT holds as they are. r²SCAN+rVV10 in our DFT code (PAW, 480 eV, dipole correction) relaxed up to 6 Å on each side of the interface, and the same atoms of each slab alone, for up to three pairs of endings. The values are those of the pair with the highest work of separation less the cost of its two cuts, which is the potential's less what the bare slabs gain in DFT. Band edges are those of the unstrained bulk crystals in HSE06, plus any spin–orbit shift from r²SCAN in VASP, lined up by the atoms' potentials in each slab's middle, and followed to the interface along any field there.", "check_against_measurements": {"summary": "The barriers were compared with published measurements on 249 pairs, whatever face was measured and with a pair's two barriers related by its measured gap, and were 0.45 eV off for electrons and 0.53 for holes (root mean square), with the largest misses on wide gaps. Their differences between two substrates under one metal beat predicting none, though for electrons only narrowly without the gaps of over 5 eV, but those between two metals on one substrate didn't: they were 0.44 eV off against 0.38, though 70% of those measured at 0.2 eV or more had the right sign. The works were compared with those of 62 pairs, mostly from liquid drops on ceramics or glass and then raised by 28% (the median by which the solid metals' calculated surface energies exceed their liquids' measured surface tensions), and were 0.76 J/m² too high on average, most of all on nitrides, SiC and diamond, and their differences were worse than predicting none (1.04 against 0.54 J/m²). The dipole is unchecked. Where two metals' barriers were calculated to differ by 0.65 eV or more, the measured difference was typically a third of that, so a ranking of metals is the calculation's, and may not hold in real contacts. The 25 electron barriers that were calculated at 0.6 eV or less, with 1.5 eV or more for holes, were 0.5 eV too low on average. About a fifth of the library was added after this comparison: most of its magnets, ordered alloys and semimetals, every crystal of over 24 atoms, and those with Pr, Nd or a noble gas. Eleven electron barriers with those metals, seven of them Cr's, were then 0.77 eV off, or 0.43 without Cr on BN, which was 2.2 eV too low. Three more were stopped unfinished.", "properties": {"electron barrier": {"bar": "missed, with an error in a change of substrate of 0.63 eV, against a bar of 0.40 and 1.31 for predicting no change", "least_change_taken_as_resolved": "0.65 eV"}, "hole barrier": {"bar": "missed, with an error in a change of substrate of 0.80 eV, against a bar of 0.40 and 1.71 for predicting no change", "least_change_taken_as_resolved": "0.8 eV"}}, "failed": {"a barrier's change between two metals on one substrate": "an error of 0.44 eV, against a bar of 0.40 and 0.38 for predicting no change", "work of separation": "an error in a change of 1.04 J/m², against a bar of 0.45 and 0.54 for predicting no change"}}, "known_limit": "Against measurements of liquid metals on crystals with a gap, this method's works of separation did worse than predicting no change. They are those of ideal, clean faces, and can be many times the measured ones, above all on diamond, SiC and nitrides.", "warnings": ["Nothing tests how far the two crystals would react in time, or whether this interface could be grown. Other faces, endings or oxygen contents can give very different values."], "caution": "Some of these results are doubtful; see the notes after them.", "substrate": {"formula": "Ge2ON2", "space_group": "Cmc2_1", "lattice_lengths_A": [9.301, 5.747, 5.109], "face": "(110)", "cells_in_the_ending": 1, "outer_planes_before_relaxing": "GeN, O at 0.4 Å, GeN at 1.4 Å, GeN at 1.9 Å", "on_the_relaxed_bare_face": "each element's outermost atom lies at a depth of 0.0 Å for N, 0.4 Å for Ge and 0.4 Å for O", "hse06_gap_eV": 4.46, "r2scan_rvv10_gap_without_spin_orbit_coupling_eV": 3.38, "spin_orbit_coupling_included": true, "bare_ionisation_energy_eV": 7.93, "bare_electron_affinity_eV": 3.47}, "film": {"formula": "Zr2Si", "space_group": "I4/mcm", "lattice_lengths_A": [6.619, 6.619, 5.284], "face": "(101)", "cells_in_the_ending": 1, "outer_planes_before_relaxing": "Zr, Si at 0.4 Å, Zr at 0.8 Å, Zr at 2.1 Å", "on_the_relaxed_bare_face": "each element's outermost atom lies at a depth of 0.0 Å for Zr and 0.2 Å for Si", "note": "The lattice lengths are the unstrained crystal's, and the bare levels the strained film's.", "bare_work_function_eV": 3.29}, "fit": "4 cells of Zr₂Si(101) on 4 of Ge₂ON₂(110), with [1-1-1] along [1-10], in 111.7 Å² and 232 atoms; the film is strained by +1.8% and −2.1% in the plane and +0.3% along its normal", "values": {"electron_barrier_eV": 1.42, "hole_barrier_eV": 3.04, "work_of_separation_J_per_m2": 3.11, "shortest_distance_across_A": 1.94, "interface_dipole_eV": -1.59}, "standard_errors": {}, "definitions": {"electron_barrier_eV": "The substrate's conduction edge less the Fermi level.", "hole_barrier_eV": "The Fermi level less the substrate's valence edge.", "work_of_separation_J_per_m2": "The energy to part the interface into two relaxed slabs, with the film still strained.", "shortest_distance_across_A": "The shortest distance between an atom of the substrate and one of the film.", "interface_dipole_eV": "How far joining raises the film's levels against the substrate's, from where a common vacuum level puts them."}, "search": ["the learned potential PET-MAD, with D3's dispersion, relaxed 32 placings, and has a work of separation of 3.10 J/m² for this one", "Ge₂ON₂ ends, before relaxing and in one cell of its face, in GeN, O at 0.4 Å, GeN at 1.4 Å, GeN at 1.9 Å", "Zr₂Si ends, before relaxing and in one cell of its face, in Zr, Si at 0.4 Å, Zr at 0.8 Å, Zr at 2.1 Å"], "other_endings": [], "bonding": "shortest distance across 1.94 Å (Zr–O, the film's atom first); contacts within 1.17 times their covalent radii and 0.7 Å of both atoms' shortest: Zr–O 3.6 per nm² at 1.94–2.29 Å, Zr–N 7.2 per nm² at 2.11–2.43 Å, Si–Ge 2.7 per nm² at 2.39–2.70 Å, Zr–Ge 4.5 per nm² at 2.71–2.94 Å", "structure": {"cell_A": [[0.0, 5.467, 0.0], [-20.436, 0.0, 0.0], [0.0, 0.0, 44.8]], "symbols": "N Ge O N Ge Ge N O Ge N N Ge O N Ge Ge N O Ge N N Ge O N Ge Ge N O Ge N N Ge O N Ge Ge N O Ge N N Ge O N Ge Ge N O Ge N N Ge O N Ge Ge N O Ge N N Ge O N Ge Ge N O Ge N N Ge O N Ge Ge N O Ge N N Ge O N Ge Ge N O Ge N N Ge O N Ge Ge N O Ge N N Ge O N Ge Ge N O Ge N N Ge O N Ge Ge N O Ge N N Ge O N Ge Ge N O Ge N N Ge O N Ge Ge N O Ge N N Ge O N Ge Ge N O Ge N N Ge O N Ge Ge N O Ge N Zr Si Zr Zr Si Zr Zr Si Zr Zr Si Zr Zr Si Zr Zr Si Zr Zr Si Zr Zr Si Zr Zr Si Zr Zr Si Zr Zr Si Zr Zr Si Zr Zr Si Zr Zr Si Zr Zr Si Zr Zr Si Zr Zr Si Zr Zr Si Zr Zr Si Zr Zr Si Zr Zr Si Zr Zr Si Zr Zr Si Zr Zr Si Zr", "substrate_atoms": 160, "positions_from_the_learned_potential_A": [[-14.59, 2.43, 7.22], [-12.97, 2.77, 7.65], [-12.25, 4.34, 7.66], [-11.97, 1.56, 8.49], [-15.28, 1.74, 8.72], [-12.75, 5.45, 8.97], [-14.55, 0.11, 9.23], [-14.95, 2.78, 10.14], [-15.31, 4.46, 10.48], [-11.99, 4.81, 10.5], [-14.55, 4.81, 12.11], [-12.76, 5.13, 12.13], [-12.31, 1.32, 12.54], [-12.0, 4.02, 13.38], [-15.31, 4.19, 13.65], [-12.76, 2.42, 13.84], [-14.55, 2.59, 14.11], [-14.87, 5.3, 14.95], [-15.31, 1.48, 15.36], [-12.0, 1.81, 15.38], [-14.55, 1.79, 17.0], [-12.76, 2.11, 17.02], [-12.31, 3.77, 17.43], [-12.0, 1.0, 18.27], [-15.31, 1.17, 18.54], [-12.76, 4.87, 18.73], [-14.55, 5.04, 19.0], [-14.87, 2.27, 19.84], [-15.31, 3.93, 20.25], [-11.95, 4.4, 20.32], [-14.49, 4.15, 21.87], [-12.7, 4.27, 21.98], [-12.4, 0.02, 23.21], [-11.88, 2.78, 22.69], [-15.33, 3.51, 23.33], [-12.72, 1.63, 23.82], [-14.46, 2.08, 24.1], [-15.47, 4.72, 24.61], [-15.15, 1.71, 25.82], [-11.82, 1.64, 25.47], [-9.48, 2.43, 7.22], [-7.86, 2.77, 7.65], [-7.14, 4.34, 7.66], [-6.87, 1.56, 8.49], [-10.17, 1.74, 8.72], [-7.64, 5.45, 8.97], [-9.44, 0.11, 9.23], [-9.84, 2.78, 10.14], [-10.2, 4.46, 10.48], [-6.89, 4.81, 10.5], [-9.44, 4.81, 12.11], [-7.65, 5.13, 12.13], [-7.2, 1.32, 12.54], [-6.89, 4.02, 13.38], [-10.2, 4.19, 13.65], [-7.65, 2.42, 13.84], [-9.44, 2.59, 14.11], [-9.76, 5.3, 14.95], [-10.2, 1.48, 15.36], [-6.89, 1.81, 15.38], [-9.44, 1.79, 17.0], [-7.65, 2.11, 17.02], [-7.2, 3.77, 17.43], [-6.89, 1.0, 18.27], [-10.2, 1.17, 18.54], [-7.65, 4.87, 18.73], [-9.44, 5.04, 19.0], [-9.76, 2.27, 19.84], [-10.2, 3.93, 20.25], [-6.89, 4.16, 20.26], [-9.4, 3.98, 21.92], [-7.6, 4.17, 21.93], [-7.07, 0.26, 22.52], [-6.83, 2.94, 23.08], [-10.18, 3.07, 23.29], [-7.56, 1.38, 23.76], [-9.35, 1.55, 23.98], [-10.29, 4.14, 24.7], [-10.07, 0.86, 25.65], [-6.63, 0.82, 25.31], [-4.37, 2.43, 7.22], [-2.75, 2.77, 7.65], [-2.03, 4.34, 7.66], [-1.76, 1.56, 8.49], [-5.06, 1.74, 8.72], [-2.54, 5.45, 8.97], [-4.33, 0.11, 9.23], [-4.73, 2.78, 10.14], [-5.09, 4.46, 10.48], [-1.78, 4.81, 10.5], [-4.33, 4.81, 12.11], [-2.54, 5.13, 12.13], [-2.09, 1.32, 12.54], [-1.78, 4.02, 13.38], [-5.09, 4.19, 13.65], [-2.54, 2.42, 13.84], [-4.33, 2.59, 14.11], [-4.65, 5.3, 14.95], [-5.09, 1.48, 15.36], [-1.78, 1.81, 15.38], [-4.33, 1.79, 17.0], [-2.54, 2.11, 17.02], [-2.09, 3.77, 17.43], [-1.78, 1.0, 18.27], [-5.09, 1.17, 18.54], [-2.54, 4.87, 18.73], [-4.33, 5.04, 19.0], [-4.65, 2.27, 19.84], [-5.09, 3.93, 20.25], [-1.79, 4.25, 20.26], [-4.35, 4.11, 21.93], [-2.55, 4.48, 21.9], [-1.9, 0.56, 22.47], [-1.75, 3.33, 23.04], [-5.03, 3.06, 23.26], [-2.33, 1.74, 23.72], [-4.18, 1.5, 23.7], [-4.81, 3.94, 24.85], [-4.83, 0.32, 25.03], [-1.75, 1.92, 25.49], [-19.7, 2.43, 7.22], [-18.07, 2.77, 7.65], [-17.36, 4.34, 7.66], [-17.08, 1.56, 8.49], [-20.39, 1.74, 8.72], [-17.86, 5.45, 8.97], [-19.66, 0.11, 9.23], [-20.06, 2.78, 10.14], [-20.42, 4.46, 10.48], [-17.1, 4.81, 10.5], [-19.66, 4.81, 12.11], [-17.87, 5.13, 12.13], [-17.42, 1.32, 12.54], [-17.1, 4.02, 13.38], [-20.42, 4.19, 13.65], [-17.87, 2.42, 13.84], [-19.66, 2.59, 14.11], [-19.97, 5.3, 14.95], [-20.42, 1.48, 15.36], [-17.1, 1.81, 15.38], [-19.66, 1.79, 17.0], [-17.87, 2.11, 17.02], [-17.42, 3.77, 17.43], [-17.1, 1.0, 18.27], [-20.42, 1.17, 18.54], [-17.87, 4.87, 18.73], [-19.66, 5.04, 19.0], [-19.97, 2.27, 19.84], [-20.42, 3.93, 20.25], [-17.06, 4.47, 20.33], [-19.65, 4.31, 21.84], [-17.86, 4.61, 21.98], [-17.77, 0.48, 23.15], [-17.03, 3.19, 22.78], [-0.06, 3.92, 23.38], [-17.9, 2.07, 23.91], [-19.58, 2.68, 24.33], [-0.22, 5.23, 24.54], [-20.36, 2.83, 26.03], [-16.95, 2.21, 25.51], [-0.91, 4.45, 37.58], [-18.61, 4.48, 37.35], [-19.28, 1.77, 36.88], [-1.51, 1.85, 35.66], [-2.28, 4.58, 35.25], [-19.97, 4.67, 34.88], [-19.35, 1.81, 33.58], [-1.27, 3.25, 33.19], [-2.01, 0.52, 32.82], [-19.96, 4.64, 31.51], [-0.29, 1.9, 31.14], [-2.63, 3.36, 30.71], [-2.04, 0.52, 29.39], [-19.73, 0.48, 29.05], [-0.04, 3.23, 28.73], [-2.6, 3.12, 27.12], [-18.64, 4.69, 27.18], [-0.69, 0.25, 26.38], [-6.01, 0.35, 37.58], [-3.28, 0.38, 37.35], [-3.96, 3.13, 36.88], [-6.62, 3.22, 35.66], [-7.39, 0.48, 35.25], [-4.64, 0.57, 34.88], [-4.02, 3.17, 33.58], [-6.38, 4.62, 33.19], [-7.12, 1.89, 32.82], [-4.63, 0.58, 31.47], [-5.39, 3.31, 31.15], [-7.74, 4.81, 30.74], [-7.13, 1.94, 29.42], [-4.41, 2.01, 28.99], [-5.21, 4.74, 28.8], [-7.67, 5.1, 27.1], [-3.51, 0.42, 27.05], [-5.76, 2.49, 26.61], [-11.12, 1.72, 37.58], [-8.39, 1.75, 37.35], [-9.06, 4.5, 36.88], [-11.73, 4.58, 35.66], [-12.5, 1.85, 35.25], [-9.75, 1.94, 34.88], [-9.13, 4.54, 33.58], [-11.49, 0.52, 33.19], [-12.23, 3.26, 32.82], [-9.74, 1.98, 31.49], [-10.49, 4.72, 31.12], [-12.84, 0.66, 30.72], [-12.21, 3.25, 29.46], [-9.47, 3.47, 29.02], [-10.17, 0.72, 28.67], [-12.77, 0.7, 27.25], [-8.45, 2.44, 27.1], [-10.91, 3.51, 26.51], [-16.23, 3.09, 37.58], [-13.5, 3.12, 37.35], [-14.17, 0.4, 36.88], [-16.84, 0.48, 35.66], [-17.6, 3.21, 35.25], [-14.86, 3.31, 34.88], [-14.24, 0.44, 33.58], [-16.6, 1.89, 33.19], [-17.34, 4.62, 32.82], [-14.83, 3.29, 31.51], [-15.59, 0.56, 31.16], [-17.96, 1.96, 30.74], [-17.32, 4.56, 29.51], [-14.59, 4.69, 29.04], [-15.29, 1.95, 28.78], [-17.94, 1.86, 27.36], [-13.58, 3.52, 27.16], [-16.0, 4.48, 26.47]], "relaxed_positions_A": [[-14.59, 2.43, 7.22], [-12.97, 2.77, 7.65], [-12.25, 4.34, 7.66], [-11.97, 1.56, 8.49], [-15.28, 1.74, 8.72], [-12.75, 5.45, 8.97], [-14.55, 0.11, 9.23], [-14.95, 2.78, 10.14], [-15.31, 4.46, 10.48], [-11.99, 4.81, 10.5], [-14.55, 4.81, 12.11], [-12.76, 5.13, 12.13], [-12.31, 1.32, 12.54], [-12.0, 4.02, 13.38], [-15.31, 4.19, 13.65], [-12.76, 2.42, 13.84], [-14.55, 2.59, 14.11], [-14.87, 5.3, 14.95], [-15.31, 1.48, 15.36], [-12.0, 1.81, 15.38], [-14.55, 1.79, 17.0], [-12.76, 2.11, 17.02], [-12.31, 3.77, 17.43], [-12.0, 1.0, 18.27], [-15.31, 1.17, 18.54], [-12.76, 4.87, 18.73], [-14.55, 5.04, 19.0], [-14.87, 2.27, 19.84], [-15.31, 3.93, 20.25], [-11.95, 4.41, 20.32], [-14.5, 4.16, 21.85], [-12.71, 4.32, 22.0], [-12.45, 0.11, 23.2], [-11.89, 2.84, 22.73], [-15.32, 3.56, 23.36], [-12.75, 1.71, 23.88], [-14.45, 2.23, 24.24], [-15.47, 4.8, 24.57], [-15.2, 2.16, 25.98], [-11.8, 1.75, 25.48], [-9.48, 2.43, 7.22], [-7.86, 2.77, 7.65], [-7.14, 4.34, 7.66], [-6.87, 1.56, 8.49], [-10.17, 1.74, 8.72], [-7.64, 5.45, 8.97], [-9.44, 0.11, 9.23], [-9.84, 2.78, 10.14], [-10.2, 4.46, 10.48], [-6.89, 4.81, 10.5], [-9.44, 4.81, 12.11], [-7.65, 5.13, 12.13], [-7.2, 1.32, 12.54], [-6.89, 4.02, 13.38], [-10.2, 4.19, 13.65], [-7.65, 2.42, 13.84], [-9.44, 2.59, 14.11], [-9.76, 5.3, 14.95], [-10.2, 1.48, 15.36], [-6.89, 1.81, 15.38], [-9.44, 1.79, 17.0], [-7.65, 2.11, 17.02], [-7.2, 3.77, 17.43], [-6.89, 1.0, 18.27], [-10.2, 1.17, 18.54], [-7.65, 4.87, 18.73], [-9.44, 5.04, 19.0], [-9.76, 2.27, 19.84], [-10.2, 3.93, 20.25], [-6.89, 4.18, 20.25], [-9.4, 3.98, 21.91], [-7.61, 4.15, 21.93], [-7.05, 0.19, 22.6], [-6.83, 2.88, 23.0], [-10.18, 3.09, 23.31], [-7.56, 1.36, 23.79], [-9.35, 1.57, 24.02], [-10.22, 4.21, 24.68], [-10.07, 0.98, 25.73], [-6.62, 0.89, 25.34], [-4.37, 2.43, 7.22], [-2.75, 2.77, 7.65], [-2.03, 4.34, 7.66], [-1.76, 1.56, 8.49], [-5.06, 1.74, 8.72], [-2.54, 5.45, 8.97], [-4.33, 0.11, 9.23], [-4.73, 2.78, 10.14], [-5.09, 4.46, 10.48], [-1.78, 4.81, 10.5], [-4.33, 4.81, 12.11], [-2.54, 5.13, 12.13], [-2.09, 1.32, 12.54], [-1.78, 4.02, 13.38], [-5.09, 4.19, 13.65], [-2.54, 2.42, 13.84], [-4.33, 2.59, 14.11], [-4.65, 5.3, 14.95], [-5.09, 1.48, 15.36], [-1.78, 1.81, 15.38], [-4.33, 1.79, 17.0], [-2.54, 2.11, 17.02], [-2.09, 3.77, 17.43], [-1.78, 1.0, 18.27], [-5.09, 1.17, 18.54], [-2.54, 4.87, 18.73], [-4.33, 5.04, 19.0], [-4.65, 2.27, 19.84], [-5.09, 3.93, 20.25], [-1.78, 4.26, 20.26], [-4.34, 4.09, 21.92], [-2.54, 4.45, 21.92], [-1.92, 0.53, 22.5], [-1.74, 3.28, 23.01], [-5.05, 3.05, 23.24], [-2.34, 1.73, 23.74], [-4.19, 1.52, 23.76], [-4.92, 3.96, 24.83], [-4.84, 0.34, 25.1], [-1.72, 1.97, 25.48], [-19.7, 2.43, 7.22], [-18.07, 2.77, 7.65], [-17.36, 4.34, 7.66], [-17.08, 1.56, 8.49], [-20.39, 1.74, 8.72], [-17.86, 5.45, 8.97], [-19.66, 0.11, 9.23], [-20.06, 2.78, 10.14], [-20.42, 4.46, 10.48], [-17.1, 4.81, 10.5], [-19.66, 4.81, 12.11], [-17.87, 5.13, 12.13], [-17.42, 1.32, 12.54], [-17.1, 4.02, 13.38], [-20.42, 4.19, 13.65], [-17.87, 2.42, 13.84], [-19.66, 2.59, 14.11], [-19.97, 5.3, 14.95], [-20.42, 1.48, 15.36], [-17.1, 1.81, 15.38], [-19.66, 1.79, 17.0], [-17.87, 2.11, 17.02], [-17.42, 3.77, 17.43], [-17.1, 1.0, 18.27], [-20.42, 1.17, 18.54], [-17.87, 4.87, 18.73], [-19.66, 5.04, 19.0], [-19.97, 2.27, 19.84], [-20.42, 3.93, 20.25], [-17.08, 4.38, 20.31], [-19.66, 4.2, 21.85], [-17.88, 4.49, 21.97], [-17.81, 0.57, 22.78], [-17.03, 3.19, 22.92], [-0.04, 3.83, 23.4], [-17.88, 1.9, 23.91], [-19.53, 2.64, 24.38], [-0.23, 5.17, 24.53], [-20.34, 2.86, 26.08], [-16.97, 1.54, 25.47], [-0.88, 4.6, 37.59], [-18.58, 4.63, 37.37], [-19.26, 1.91, 36.9], [-1.49, 2.0, 35.67], [-2.25, 4.73, 35.26], [-19.95, 4.82, 34.9], [-19.32, 1.95, 33.6], [-1.25, 3.4, 33.2], [-1.99, 0.67, 32.83], [-19.91, 4.75, 31.5], [-0.25, 2.02, 31.15], [-2.6, 3.47, 30.71], [-1.99, 0.6, 29.41], [-19.67, 0.6, 29.03], [-0.0, 3.35, 28.74], [-2.56, 3.1, 27.13], [-18.59, 4.77, 27.19], [-0.65, 0.28, 26.36], [-5.99, 0.5, 37.59], [-3.26, 0.53, 37.37], [-3.93, 3.28, 36.9], [-6.6, 3.36, 35.67], [-7.36, 0.63, 35.26], [-4.62, 0.72, 34.9], [-4.0, 3.32, 33.6], [-6.36, 4.77, 33.2], [-7.1, 2.04, 32.83], [-4.58, 0.68, 31.49], [-5.34, 3.41, 31.17], [-7.7, 4.94, 30.75], [-7.08, 2.06, 29.46], [-4.38, 2.04, 28.99], [-5.18, 4.77, 28.81], [-7.59, 5.18, 27.2], [-3.46, 0.33, 27.05], [-5.71, 2.66, 26.54], [-11.1, 1.87, 37.59], [-8.37, 1.89, 37.37], [-9.04, 4.65, 36.9], [-11.71, 4.73, 35.67], [-12.47, 1.99, 35.26], [-9.73, 2.08, 34.9], [-9.11, 4.69, 33.6], [-11.47, 0.67, 33.2], [-12.21, 3.4, 32.83], [-9.69, 2.12, 31.51], [-10.45, 4.88, 31.15], [-12.8, 0.84, 30.74], [-12.14, 3.44, 29.46], [-9.4, 3.6, 29.02], [-10.11, 0.84, 28.66], [-12.74, 0.93, 27.27], [-8.37, 2.55, 27.12], [-10.82, 3.68, 26.51], [-16.21, 3.23, 37.59], [-13.48, 3.26, 37.37], [-14.15, 0.55, 36.9], [-16.82, 0.63, 35.67], [-17.58, 3.36, 35.26], [-14.84, 3.45, 34.9], [-14.21, 0.59, 33.6], [-16.58, 2.03, 33.2], [-17.32, 4.77, 32.83], [-14.79, 3.46, 31.51], [-15.55, 0.74, 31.17], [-17.93, 2.12, 30.74], [-17.26, 4.75, 29.51], [-14.52, 4.9, 29.04], [-15.26, 2.16, 28.75], [-17.89, 2.03, 27.3], [-13.49, 3.79, 27.16], [-15.94, 5.03, 26.44]], "largest_force_eV_per_A": 0.037}, "notes_on_the_results": {"warnings": ["The joined cell has rearranged, moving an atom of Ge in Ge₂ON₂ by 2.2 Å, and another search could end elsewhere.", "The crystals have begun to react or mix, and the values include that. These atoms have lost at least half of their shortest bonds to their own crystal, and are bonded to the other: 3 O of Ge₂ON₂ (from Ge to Zr)."]}, "run_times": ["structure search with the learned potential PET-MAD and D3 (232 atoms): 1,100 s on 16 vCPUs (AMD EPYC).", "r²SCAN+rVV10 potentials and edges of a bulk crystal in our DFT code (10 atoms): 5 s on 16 vCPUs (AMD EPYC).", "HSE06 band edges of a bulk crystal in our DFT code (10 atoms): 33 s on 16 vCPUs (AMD EPYC).", "r²SCAN+rVV10 relaxation of a slab in our DFT code, 3 runs (72 to 232 atoms): 130 to 3,035 s each on 16 vCPUs (Intel Xeon).", "r²SCAN+rVV10 single point of a slab in our DFT code (232 atoms): 364 s on 60 vCPUs (Intel Xeon).", "r²SCAN+rVV10 single point of a slab in our DFT code, 2 runs (72 to 160 atoms): 167 to 208 s each on 16 vCPUs (Intel Xeon)."]}